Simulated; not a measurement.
{"property": "segregation of a dopant, solute or vacancy to a planar fault", "host": "SiC", "host_structure": "4H", "fault": "single Shockley stacking fault (3,1) on (0 0 0 1)", "guest": "V on a site of Si, at a charge of +1", "series": ["Guests on sites of Si at the single Shockley stacking fault (3,1) on (0 0 0 1) in 4H-SiC"], "definition": "A segregation energy is that of the cell with the guest at a site, less that with it at the reference, 13.5 Å from the fault's middle. A negative one means that the fault binds the guest. The fault's numbers are Zhdanov's, counted towards the Si face. The cell has a uniform background of opposite charge, and no free carriers. The record is for this charge alone, which needn't be the stable one. The fault is polar: in r²SCAN an electron's potential energy steps by −0.009 eV across it, as the height rises towards the cation face. So a positive guest lies 0.009 eV higher anywhere above the fault, until free carriers screen the step. Its energies are shifted to count from the crystal on the other side, with the repeated cell's own field taken out. Every method takes r²SCAN's step, so they agree more than they otherwise would. The perfect crystal has two unlike sites, and the reference is the lower, which is cubic. Far from the fault the hexagonal one lies 0.015 eV higher in r²SCAN, and that much of such a site's energy isn't the fault's doing.", "method": "r²SCAN in VASP 6.6.1, with plane waves and PAW, in a fixed periodic cell of 288 sites, in which the faults lie 30 Å apart and the guest 10.7 Å from its images. The learned potential PET-MAD, which knows no charge, relaxed 24 starts, with the guest or its neighbours pushed off each site. r²SCAN relaxed every atom, from each ideal site, shaken and without symmetry. It took the PAW files C, Si and V_sv, and our own optimiser moved the atoms. Any Bader charges are critic2's, on VASP's grid, and any moments are within the PAW spheres. The plane waves had a cutoff of 500 eV, with Gaussian smearing of 0.01 eV, and energies are taken to zero width. The k-mesh was 2×2×1, shifted off Γ. Each final structure was run with and without spin, unless it had closed shells and a gap of over 0.4 eV, and the lower state kept. HSE06 and PBEsol repeated the main sites as single points on r²SCAN's structures, at 500 and 500 eV. The structures were scaled by 1.001 for PBEsol, which brings the pure host to that functional's own volume. HSE06 began from r²SCAN's spin, at the one k-point (¼, ¼, ¼) and with a coarser grid for the orbitals, and its energies add r²SCAN's change from those to its own mesh and grid. There is no spin–orbit coupling, and no vibration or temperature. Neighbours are listed out to 2.30 Å, or to 1.22 times the nearest one's distance if that is more. The clean fault's and the perfect crystal's values are from smaller cells, with their own meshes and cutoffs. VASP's warning BRMIX is harmless where it comes from starting a charged cell with neutral atoms' densities.", "known_errors": "No segregation energy has been checked against a measurement. Wider or longer cells moved ten guests' energies by 0.003 eV (3%) on average, and at most by 0.019. A search with about three times the starts, and harder shakes, changed one of 32 cases drawn at random by over 0.01 eV: an interstitial H, by 0.08. None of those guests had a lone pair. Any checks and tests that are quoted were made in another program, our DFT code, on like cells. On 33 cases in semiconductors, the two programs' segregation energies differed on average by 0.005 eV (2%) in r²SCAN and 0.004 (2%) in HSE06, and at most by 0.04 of 1.5 eV.", "segregation_energy_on_the_site_nearest_the_fault's_middle_eV": {"r2SCAN": 0.041, "HSE06": 0.03, "PBEsol": 0.021}, "agreement": "The methods agree on the sign. They span 0.02, or 65% of their mean size.", "lowest_site_near_the_fault": {"height_ang": -3.47, "segregation_energy_eV": {"r2SCAN": 0.005, "HSE06": 0.007, "PBEsol": 0.004}}, "sites": [{"height_ang": -0.95, "segregation_energy_eV": {"r2SCAN": 0.041, "HSE06": 0.03, "PBEsol": 0.021}, "r2SCAN": {"without_the_guest": {"stacking": "cubic", "neighbours_ang": "3 C at 1.883, 1 C at 1.888"}, "neighbours_ang": "3 C at 1.920, 1 C at 1.924", "move_off_the_site_ang": 0.0, "bader_charge_e": 1.7, "gap_on_a_mesh_that_misses_the_band_edges_eV": 1.12}}, {"height_ang": 1.57, "segregation_energy_eV": {"r2SCAN": 0.058, "HSE06": 0.043, "PBEsol": 0.035}, "r2SCAN": {"without_the_guest": {"stacking": "hexagonal", "neighbours_ang": "3 C at 1.884, 1 C at 1.893"}, "neighbours_ang": "1 C at 1.911, 3 C at 1.923", "move_off_the_site_ang": 0.0, "bader_charge_e": 1.7, "gap_on_a_mesh_that_misses_the_band_edges_eV": 1.1}}, {"height_ang": -3.47, "segregation_energy_eV": {"r2SCAN": 0.005, "HSE06": 0.007, "PBEsol": 0.004}, "r2SCAN": {"without_the_guest": {"stacking": "cubic", "neighbours_ang": "3 C at 1.882, 1 C at 1.888"}, "neighbours_ang": "3 C at 1.922, 1 C at 1.932", "move_off_the_site_ang": 0.04, "bader_charge_e": 1.7, "gap_on_a_mesh_that_misses_the_band_edges_eV": 1.13}}, {"height_ang": 4.09, "segregation_energy_eV": {"r2SCAN": 0.029}, "r2SCAN": {"without_the_guest": {"stacking": "hexagonal", "neighbours_ang": "3 C at 1.884, 1 C at 1.893"}, "neighbours_ang": "1 C at 1.920, 3 C at 1.926", "move_off_the_site_ang": 0.04, "bader_charge_e": 1.7, "gap_on_a_mesh_that_misses_the_band_edges_eV": 1.1}}, {"height_ang": -13.54, "role": "the reference", "stands_at_eV": 0.0, "r2SCAN": {"without_the_guest": {"stacking": "cubic", "neighbours_ang": "3 C at 1.882, 1 C at 1.888"}, "neighbours_ang": "3 C at 1.922, 1 C at 1.931", "move_off_the_site_ang": 0.04, "bader_charge_e": 1.7, "gap_on_a_mesh_that_misses_the_band_edges_eV": 1.16}}, {"height_ang": 14.16, "segregation_energy_eV": {"r2SCAN": 0.024}, "r2SCAN": {"without_the_guest": {"stacking": "hexagonal", "neighbours_ang": "3 C at 1.885, 1 C at 1.894"}, "neighbours_ang": "1 C at 1.912, 3 C at 1.923", "move_off_the_site_ang": 0.0, "bader_charge_e": 1.7, "gap_on_a_mesh_that_misses_the_band_edges_eV": 1.2}}], "clean_fault_r2SCAN": {"energy_mJ_per_m2": 15.1, "expansion_along_the_normal_ang": 0.001, "volume_for_each_site_ang3": 10.32}, "perfect_crystal_r2SCAN": {"space_group": "P6_3mc (186)", "unstrained_cell_to_which_the_indices_refer": {"a_ang": 3.076, "b_ang": 3.076, "c_ang": 10.071, "alpha": 90.0, "beta": 90.0, "gamma": 120.0}, "bulk_modulus_at_fixed_shape_and_sites_GPa": 228, "unstrained_gap_on_its_own_denser_mesh_eV": 2.61}, "structures_r2SCAN": {"about": "The atoms are those nearest the guest, in Å from it, with z along the fault's normal.", "cell_ang": [[9.228, -5.328, 0.0], [0.0, 10.655, 0.0], [-1.538, -0.888, 30.214]], "at_a_height_of_-0.95_ang": ["V 0.000 0.000 0.000", "C 1.568 -0.905 -0.638", "C -1.568 -0.905 -0.638", "C 0.000 1.810 -0.638", "C 0.001 0.000 1.924", "Si 1.562 2.674 0.012", "Si 3.097 0.015 0.012", "Si -1.535 -2.690 0.013", "Si 1.535 -2.690 0.012", "Si -3.097 0.015 0.013", "Si -1.561 2.675 0.013", "Si -0.001 1.774 -2.549", "Si 1.536 -0.888 -2.549", "Si -1.538 -0.888 -2.549", "Si -1.561 0.901 2.533", "Si 0.001 -1.803 2.533", "Si 1.562 0.901 2.533"], "at_the_reference": ["V 0.000 0.000 0.000", "C -1.582 -0.913 -0.600", "C 0.000 1.826 -0.599", "C 1.582 -0.913 -0.599", "C 0.000 0.000 1.931", "Si -1.547 -0.893 -2.507", "Si 0.000 1.786 -2.507", "Si 1.547 -0.893 -2.507", "Si 1.563 2.678 0.050", "Si 3.101 0.014 0.050", "Si -1.538 -2.692 0.050", "Si 1.538 -2.692 0.050", "Si -3.101 0.014 0.050", "Si -1.563 2.678 0.050", "C 0.000 0.000 -3.105", "Si 1.559 0.901 2.562", "Si 0.000 -1.800 2.562", "Si -1.560 0.901 2.562"]}, "run_times": ["r²SCAN relaxation of the perfect crystal, in VASP (8 atoms): 614 s on 16 vCPUs (AMD EPYC).", "r²SCAN relaxation of a fault, with single points of it and of the perfect crystal, in VASP, 2 runs (24 to 40 atoms): 473 to 1,213 s each on 32 vCPUs (AMD EPYC).", "a search of a guest's sites and forms on the learned potential PET-MAD (288 atoms): 165 s on 16 vCPUs (AMD EPYC).", "r²SCAN runs of the wide cell without a guest, in VASP, 2 runs (288 atoms): 812 to 6,084 s each on 32 vCPUs (AMD EPYC, Intel Xeon).", "r²SCAN relaxation and single point of a guest at one site, in VASP, 6 runs (288 atoms): 2,894 to 7,532 s each on 32 vCPUs (AMD EPYC, Intel Xeon).", "HSE06 single points on r²SCAN's structures, in VASP, 4 runs (288 atoms): 4,317 to 11,315 s each on 32 vCPUs (AMD EPYC, Intel Xeon).", "PBEsol search for the perfect crystal's volume, in VASP (8 atoms): 41 s on 16 vCPUs (AMD EPYC).", "PBEsol single points on r²SCAN's structures, in VASP, 4 runs (288 atoms): 343 to 830 s each on 32 vCPUs (AMD EPYC, Intel Xeon)."]}